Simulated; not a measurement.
{"formula": "Ba6Y2W3O18", "space_group": "R-3m", "property": "band gap", "method": {"name": "HSE06, without phonons or spin–orbit coupling, but for the values that name the coupling", "program": "dft"}, "notes": ["The change that spin–orbit coupling makes to the gap is from HSE06 made self-consistent with it.", "Coordinates of k are in the reciprocal axes of the conventional cell."], "structure": {"cell": {"a": 5.894, "c": 42.906}, "sites": [["Ba", "6c", 0, 0, 0.0884], ["Ba", "6c", 0, 0, 0.1872], ["Ba", "6c", 0, 0, 0.3639], ["Y", "6c", 0, 0, 0.2752], ["W", "3a", 0, 0, 0], ["W", "6c", 0, 0, 0.4491], ["O", "18h", 0.1531, 0.8469, 0.4186], ["O", "18h", 0.1546, 0.8454, 0.9743], ["O", "18h", 0.1579, 0.8421, 0.5302]], "relaxed_in": "r²SCAN", "starting_structure": "a guess, made by putting other elements into another crystal's structure, and relaxing or resizing it with learned potentials"}, "values": {"band_gap_eV": 4.11, "gap_type": "indirect", "valence_top_at": "Γ", "conduction_bottom_at": "zone-boundary point k = (0.5, 0, 0.5)", "least_direct_gap_eV": 4.17, "least_direct_gap_at": "Γ", "band_gap_with_spin_orbit_eV": 4.09, "gap_type_with_spin_orbit": "direct, or nearly so", "least_direct_gap_with_spin_orbit_eV": 4.09}, "ground_state": {"method": "r²SCAN", "program": "dft", "energy_above_hull_meV_per_atom": 0, "band_gap_eV": 3.13, "band_gap_with_spin_orbit_eV": 3.1, "magnetic_order": "none"}, "notes_on_the_results": {"on_the_method": {"known_error": "In our tests on 35 oxides of early transition metals to which it gave over 4 eV, HSE06's gap was always wider than the measured one, mostly an edge of absorption, by 1.0 eV on average."}}, "run_times": {"this_property": ["HSE06 single point with band energies, 2 runs (29 atoms, 16 k-points): 38 s (bands at 2 k-points) and 44 s (bands at 1 k-point) on 16 vCPUs (AMD EPYC).", "HSE06+SOC single point with band energies (29 atoms, 16 k-points, bands at 1 k-point): 4.7 min on 16 vCPUs (AMD EPYC).", "Together these used 97 vCPU-minutes."]}}